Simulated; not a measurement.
{"property": "nucleation of a metal on a surface: a small cluster, flat against heaped", "metal": "Au", "atoms": 3, "substrate": "Al(111)", "series": ["Au clusters on Al(111), by the number of atoms", "Clusters of 3 atoms on Al(111), by the metal", "Clusters of 3 Au atoms, by the substrate"], "slab": "The slab was cut from the bulk crystal, and its lowest 32 atoms are held. Its cell has 64 atoms.", "method": "Plane-wave PAW DFT, with a dipole correction, a 3×3 k-mesh and 0.15 eV of Gaussian smearing, from which the energies are extrapolated to none. r²SCAN+rVV10 (cutoff 450 eV) chose the structures. RPBE (420 eV) and PBEsol (420 eV) relaxed those again wherever they give a value, with no wider search. Each of these has its own lattice constant. In the DFT code each final energy had a search for lower electronic states with collinear spins, which doesn't try every magnetic order. There is no spin–orbit, zero-point or thermal term, and no vibrations were calculated. The free atom is in each method's lowest state, which needn't be the real atom's.", "search": "The learned potentials PET-MAD-S v1.6.0 and PET-OMat-S v1.0.0 (with D3) relaxed 200 random, grown and altered starts, and any that split or came within 4.3 Å of its periodic image was dropped. r²SCAN+rVV10 at 450 eV on a 2×2 k-mesh shifted off Γ began to relax 14 of their low structures, and went on with 8, of which 4 had the full settings. A potential also chose some of the relaxations' steps, but every structure here ends on DFT's own forces (at most 0.06 eV/Å, or 0.08 in the other relaxed methods).", "definitions": "A cluster is heaped if an atom sits on top of others, or stands over 1.2 Å above one and clearly further from the slab, so an upright one counts. Any other is called flat, and can be tilted, puckered or even three-dimensional. Either may be a saddle. One under which a bond of the slab has parted counts apart, as reacted. Reactions, alloying and defects weren't searched for. But for their difference, the energies are of the lower of flat and heaped, and a positive binding is a gain.", "known_errors": "This method missed our own marks against measurements. In r²SCAN+rVV10, dimers' binding on metals had a median error of 47% (0.09 eV; always guessing the measured median gives 34%), too strong in 6 of 14, with the right sign in 10 of 11 changes over 0.1 eV. Lone atoms' binding, nearly all on metals, had a median error of 26% (0.53 eV; always guessing the measured median gives 15%), too strong in 21 of 26, with the right sign in 48 of 62 changes over 0.1 eV. Whether the flat cluster of six is the lower gave the observed wetting in 50 of 59 pairs, and wrongly said 'wets' in 9 and 'does not wet' in 0, while guessing that metals alone are wetted gets 50. No nitride, silica or passivated face was among these. A search of twice the effort from another seed, on 25 random pairs of this sort, ended over 0.1 eV lower for 8 of 129 structures and as much higher for 1 (by at most 1.2 eV, or 11% of that one's binding against free atoms). It found 6 forms that the first hadn't, and missed 3. With a denser mesh (and a metal one layer thicker) or a wider sheet, the binding per atom of 12 clusters of four against free atoms moved by at most 0.09 eV (2%). Heaped less flat moved by at most 0.11 eV (10% of its mean size), but for one case whose new search missed the lowest heap, by 2.0 eV.", "energies_eV": {"heaped less flat, for the whole cluster (positive if flat is lower)": {"r²SCAN+rVV10": 1.04, "RPBE": 0.77, "PBEsol": 1.14}, "binding per atom, against lone adatoms": {"r²SCAN+rVV10": 0.14, "RPBE": 0.02, "PBEsol": 0.14}, "binding of the last atom, against a lone adatom": {"r²SCAN+rVV10": 0.22, "RPBE": 0.01, "PBEsol": 0.22}, "energy per atom over the bulk metal": {"r²SCAN+rVV10": -0.02, "RPBE": -0.44, "PBEsol": -0.18}, "binding per atom, against free atoms": {"r²SCAN+rVV10": 3.83, "RPBE": 2.9, "PBEsol": 3.91}}, "agreement_on_the_sign": {"heaped less flat, for the whole cluster (positive if flat is lower)": "all 3 methods agree", "binding per atom, against lone adatoms": "too close to tell, as a value is within 0.04 eV of zero"}, "structures_in_r²SCAN+rVV10": {"surface_cell_ang": [[11.28, 0.0], [5.64, 9.77]], "flat": {"shape": "planar", "raised_atoms": 0, "distances_between_neighbours_ang": [2.86, 2.86, 2.86], "each_atom's_nearest_in_the_slab_ang": ["Al 2.49, Al 2.55, Al 2.55", "Al 2.49, Al 2.55, Al 2.55", "Al 2.49, Al 2.55, Al 2.55"], "heights_over_the_clean_slab's_highest_atom_but_H_ang": [1.84, 1.84, 1.84], "largest_move_of_a_slab_atom_but_H_ang": 0.16, "atoms'_Hirshfeld_moments_muB": [0.0, 0.0, 0.0], "moment_of_the_cell_muB": 0.0, "work_function_eV": 4.34, "binding_within_the_cluster_lifted_off_and_frozen_eV": 3.5, "binding_of_that_frozen_cluster_to_the_slab_eV": 8.01, "distance_to_its_periodic_image_ang": 8.4, "atoms_from_its_middle_ang": ["Au 0.00 1.65 0.00", "Au -1.43 -0.83 0.00", "Au 1.43 -0.83 0.00"], "nearest_slab_atoms_ang": ["Al 0.00 3.39 -1.77", "Al 2.94 -1.70 -1.77", "Al -2.94 -1.70 -1.77", "Al 1.54 0.89 -1.88", "Al -1.54 0.89 -1.89", "Al 0.00 -1.78 -1.89"]}, "heaped": {"shape": "planar", "raised_atoms": 1, "distances_between_neighbours_ang": [2.62, 2.63], "each_atom's_nearest_in_the_slab_ang": ["Al 3.86", "Al 2.48, Al 2.50, Al 2.51", "Al 2.49, Al 2.50, Al 2.51"], "heights_over_the_clean_slab's_highest_atom_but_H_ang": [3.52, 1.8, 1.82], "largest_move_of_a_slab_atom_but_H_ang": 0.15, "atoms'_Hirshfeld_moments_muB": [0.0, 0.0, 0.0], "moment_of_the_cell_muB": 0.0, "work_function_eV": 4.55, "binding_within_the_cluster_lifted_off_and_frozen_eV": 3.78, "binding_of_that_frozen_cluster_to_the_slab_eV": 6.69, "distance_to_its_periodic_image_ang": 7.4, "atoms_from_its_middle_ang": ["Au 0.06 0.03 1.14", "Au -0.66 1.87 -0.58", "Au 0.61 -1.90 -0.56"], "nearest_slab_atoms_ang": ["Al 0.80 1.20 -2.46", "Al -0.84 -1.18 -2.45", "Al 0.67 -3.71 -2.29", "Al -2.27 1.22 -2.38", "Al -0.75 3.73 -2.27", "Al 2.19 -1.22 -2.39"]}}, "lone_adatom": {"binding_against_the_free_atom_eV": {"r²SCAN+rVV10": 3.7, "RPBE": 2.88, "PBEsol": 3.77}, "in_r²SCAN+rVV10": {"each_atom's_nearest_in_the_slab_ang": ["Al 2.49, Al 2.49, Al 2.49"], "heights_over_the_clean_slab's_highest_atom_but_H_ang": [1.8], "largest_move_of_a_slab_atom_but_H_ang": 0.13, "atoms'_Hirshfeld_moments_muB": [0.0], "moment_of_the_cell_muB": 0.0, "work_function_eV": 4.21}}, "free_atom's_unpaired_electrons": {"r²SCAN+rVV10": 1.0, "RPBE": 1.0, "PBEsol": 1.0}, "bulk_metal_cohesive_energy_eV": {"r²SCAN+rVV10": 3.82, "RPBE": 2.46, "PBEsol": 3.73}, "clean_slab_in_r²SCAN+rVV10": {"work_function_eV": 4.14}, "other_runs": "Those of the lone adatom, the clean slab and the other references are in this pair's record of two atoms, and each smaller cluster's in its own.", "run_times": ["search for a cluster's structures on the learned potential PET-MAD-S v1.6.0 (67 atoms): 215 s on 8 vCPUs (Intel Xeon).", "search for a cluster's structures on the learned potential PET-OMat-S v1.0.0 (67 atoms): 174 s on 8 vCPUs (AMD EPYC).", "r²SCAN+rVV10 points of a first look at a cluster (first steps chosen on PET-MAD-S v1.6.0, corrected to them), in the DFT code, 8 runs (67 atoms): 31 to 152 s each on 8 vCPUs (AMD EPYC, AMD EPYC 9755, Intel Xeon).", "r²SCAN+rVV10 points of a first look at a cluster (first steps chosen on PET-OMat-S v1.0.0, corrected to them), in the DFT code, 6 runs (67 atoms): 29 to 75 s each on 8 vCPUs (AMD EPYC, AMD EPYC 9755, Intel Xeon).", "r²SCAN+rVV10 points that relax a cluster, with the search for lower states (first steps chosen on PET-MAD-S v1.6.0, corrected to them), in the DFT code, 3 runs (67 atoms): 219 to 599 s each on 16 vCPUs (AMD EPYC 9755, Intel Xeon, Intel Xeon 6975P-C).", "r²SCAN+rVV10 points that relax a cluster, with the search for lower states (first steps chosen on PET-OMat-S v1.0.0, corrected to them), in the DFT code (67 atoms): 611 s on 16 vCPUs (Intel Xeon).", "RPBE points that relax a cluster, with the search for lower states (first steps chosen on PET-MAD-S v1.6.0, corrected to them), in the DFT code, 2 runs (67 atoms): 111 to 113 s each on 16 vCPUs (Intel Xeon).", "PBEsol points that relax a cluster, with the search for lower states (first steps chosen on PET-MAD-S v1.6.0, corrected to them), in the DFT code, 2 runs (67 atoms): 117 to 276 s each on 16 vCPUs (Intel Xeon, Intel Xeon 6975P-C).", "r²SCAN+rVV10 single points of a cluster lifted off its slab, with the search for lower states, in the DFT code, 2 runs (3 atoms): 68 to 199 s each on 8 vCPUs (Intel Xeon)."]}